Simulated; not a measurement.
{"property": "how strain changes a point defect's energies", "host": "wurtzite ZnO", "formula": "ZnO", "defect": "In on a site of Zn paired with Na on a site of Zn", "symbol": "In_Zn–Na_Zn", "method": "Plane-wave PAW DFT, in a supercell of 140 sites with one k-point away from Γ, Gaussian smearing of 0.01 eV and no symmetry, at 0 K and without vibrations, dispersion or spin–orbit coupling. Each charge starts from its own lowest site, structure and spin, which a search of many sites, rebonded shapes and random moves had found in r²SCAN and HSE06, without strain and with an older build. HSE06 relaxed the atoms to 0.005 eV/Å without strain, and to 0.01 at each strain of the series. DD-r²SCAN and r²SCAN each moved the atoms again, without strain. Each method has its own lattice and elastic constants, and its cutoff's middle is 510 eV in HSE06, 570 eV in DD-r²SCAN and 570 eV in r²SCAN. DD-r²SCAN is a dielectric-dependent global hybrid on r²SCAN, whose 23.1% of exact exchange is the inverse of r²SCAN's optical permittivity. Each relaxed cell was searched for lower electronic states. A strained one starts from the unstrained structure and magnetic order, so another form may come lower under strain. Dipoles come from the stress less the perfect supercell's, averaged over the defect's own symmetry.", "known_error": "Against measurements, and as a share of their mean size, HSE06 missed the volumes of 12 dopants in Si, Ge, GaAs and diamond by 20% on average, the pressure shifts of 16 levels in Si, Ge, GaAs and InP by 19%, and the traceless dipoles of 6 defects in Si and diamond by 26%, with every clear sign right. Most of those levels' shifts are largely the band's own. No other host was checked, and so no oxide or nitride.", "definitions": "Strain and stress are positive in tension. The conventional cell's a lies along x and its b in the plane of x and y, and tensors are listed as xx, yy, zz, yz, xz and xy. The elastic dipole is minus the formation energy's slope in the strain, with the atoms' chemical potentials fixed. The relaxation volume is that energy's slope in the pressure, where 1 Å³ is 6.24 meV/GPa. It's the crystal's change of volume at a fixed number of sites. An atom's listed neighbours are only its nearest, and may leave out bonds that are over about a tenth longer. Under biaxial strain the crystal is a film on the named plane with a free face, and under uniaxial stress a bar along the named direction with free sides, both by linear elasticity. Slopes are for the printed orientation under each equivalent plane or direction. The series takes at each sign the one that lowers the energy most, as if the defect could turn. The values hold only for the printed form and its copies under the host's symmetry. Any form on an unlike site or along an unlike bond (basal instead of along c, or the reverse) wasn't strained, though it can lie close in energy and have slopes of the other sign.", "notes": [], "host_crystal": {"space_group": "P6_3mc", "a_b_c_Å": {"HSE06": [3.249, 3.249, 5.221], "DD-r²SCAN": [3.226, 3.226, 5.176], "r²SCAN": [3.236, 3.236, 5.211]}, "volume_per_atom_Å3": {"HSE06": 11.94, "DD-r²SCAN": 11.66, "r²SCAN": 11.81}, "bulk_modulus_GPa": {"HSE06": 145, "DD-r²SCAN": 158, "r²SCAN": 150}, "elastic_constants_in_HSE06_GPa": {"C11": 213, "C12": 121, "C13": 105, "C33": 219, "C44": 43, "C66": 46}, "band_gap_eV": {"HSE06": 2.52, "DD-r²SCAN": 3.41, "r²SCAN": 1.26}, "gap_under_pressure_meV_per_GPa": {"HSE06": 16.1, "DD-r²SCAN": 15.4, "r²SCAN": 10.3}}, "states": [{"charge": 0, "net_spin_μB": 0, "structure_in_HSE06": {"point_group_within_0.1_Å": "m", "in_words": "One In has 4 O at 2.01 to 2.08 Å, and lies on a site of Zn, which in the perfect crystal has 4 neighbours at a mean 1.98 Å. One Na has 4 O at 2.16 to 2.23 Å, and lies on a site of Zn, which in the perfect crystal has 4 neighbours at a mean 1.98 Å.", "nearest_atoms_Å": ["In -0.84 0.49 1.32", "Na 0.84 -0.49 -1.32", "O 0.86 -0.50 0.91", "O -0.85 2.45 0.73", "O -2.54 -0.49 0.73", "O -0.86 0.49 3.41", "O 0.79 -2.56 -1.93", "O 2.61 0.60 -1.92", "O -1.00 0.58 -1.83"]}, "Bader_charges_and_volumes_in_HSE06": "In +1.86 e and 13.8 Å³; Na +0.85 e and 7.8 Å³; the perfect host's O -1.31 e and 13.4 Å³; the perfect host's Zn +1.31 e and 10.4 Å³", "elastic_dipole_eV": {"HSE06": [11.6, 11.6, 8.9, -0.1, 0.1, 0.1], "DD-r²SCAN": [12.2, 12.3, 8.9, -0.1, 0.2, 0.1], "r²SCAN": [11.9, 12.0, 9.0, -0.1, 0.2, 0.1]}, "relaxation_volume_Å3": {"HSE06": 11.8, "DD-r²SCAN": 11.2, "r²SCAN": 11.6}, "slopes_of_the_formation_energy": {"meV_per_%_of_biaxial_strain": {"(0 0 1)": {"HSE06": -147, "DD-r²SCAN": -154, "r²SCAN": -148}}, "meV_per_%_of_strain_under_uniaxial_stress": {"[1 0 0], [0 1 0]": {"HSE06": -41, "DD-r²SCAN": -42, "r²SCAN": -38}, "[1 1 0]": {"HSE06": -42, "DD-r²SCAN": -43, "r²SCAN": -40}}}}], "agreement_of_the_methods": "Each of the defect's volumes and slopes has 3 methods. Of the 4 that aren't close to zero, they agree on every sign, and their range is a median 6% of the largest size.", "series_in_HSE06": {"hydrostatic_pressure": {"volume_change_%": [-1.5, 0.0, 1.5], "pressure_GPa": [2.25, 0.0, -2.1], "band_gap_eV": [2.559, 2.524, 2.489], "charge_0": {"change_in_formation_energy_meV": [160, 0, -159], "mean_distance_from_In_to_its_4_nearest_O_Å": [2.044, 2.05, 2.056], "mean_distance_from_Na_to_its_4_nearest_O_Å": [2.171, 2.188, 2.205]}}, "biaxial_strain_on_(0 0 1)": {"strain_%": [-2.0, -1.0, 0.0, 1.0, 2.0], "stress_GPa": [-4.88, -2.39, 0.0, 2.27, 4.43], "volume_change_per_unit_strain": 1.04, "band_gap_eV": [2.508, 2.519, 2.524, 2.523, 2.516], "charge_0": {"change_in_formation_energy_meV": [270, 141, 0, -153, -317], "mean_distance_from_In_to_its_4_nearest_O_Å": [2.038, 2.044, 2.05, 2.057, 2.065], "mean_distance_from_Na_to_its_4_nearest_O_Å": [2.163, 2.175, 2.188, 2.202, 2.217]}}, "uniaxial_stress_along_[1 0 0]_unless_another_is_named": {"strain_%": [-1.0, 0.0, 1.0], "stress_GPa": [-1.33, 0.0, 1.3], "volume_change_per_unit_strain": 0.29, "band_gap_eV": [2.506, 2.524, 2.507], "charge_0": {"direction": ["[1 0 0]", null, "[1 1 0]"], "change_in_formation_energy_meV": [39, 0, -44], "mean_distance_from_In_to_its_4_nearest_O_Å": [2.048, 2.05, 2.052], "mean_distance_from_Na_to_its_4_nearest_O_Å": [2.184, 2.188, 2.192]}}}, "run_times": ["HSE06 relaxation and search for lower states of the perfect supercell, in the DFT code (140 atoms): 24 s on one H200.", "HSE06 relaxation and search for lower states, in the DFT code (140 atoms): 27 s on one H100.", "HSE06 relaxations and searches for lower states under strain of the perfect supercell, in the DFT code (140 atoms): 40 s on one H100.", "HSE06 relaxations and searches for lower states under strain of the perfect supercell, in the DFT code, 3 runs (140 atoms): 40 to 72 s each on one H200.", "HSE06 relaxations and searches for lower states under strain, in the DFT code (140 atoms): 155 s on one H100.", "DD-r²SCAN relaxation and search for lower states of the perfect supercell, in the DFT code (140 atoms): 31 s on one H200.", "DD-r²SCAN relaxation and search for lower states, in the DFT code (140 atoms): 43 s on one H100.", "r²SCAN relaxation and search for lower states of the perfect supercell, in the DFT code (140 atoms): 112 s on 8 vCPUs (AMD EPYC).", "r²SCAN relaxation and search for lower states, in the DFT code (140 atoms): 156 s on 8 vCPUs (AMD EPYC 9755)."]}